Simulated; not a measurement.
{"formula": "Al2Se5", "space_group": "I4/m", "property": "effective masses", "method": {"name": "r²SCAN+rVV10 without spin–orbit coupling or phonons, as the bare bands' conductivity masses, averaged over each edge's carriers at 300 K", "program": "The DFT code and BoltzTraP2 26.3.1", "known_error": "In our tests against HSE06 with spin–orbit coupling, r²SCAN's mean masses were 8% off for the electrons of 12 semiconductors and 13% off for the holes of nine, which were mostly too light."}, "notes": ["A carrier's mass is the harmonic mean over directions.", "The distance to the next band is the least at one k-point, among the states within 0.1 eV of the edge.", "Coordinates of k are in the reciprocal axes of the conventional cell.", "The remaining notes are on the crystal's structure and ground state.", "The gap in r²SCAN+rVV10 is typically 20 to 30% too narrow, by our tests."], "caution": "The crystal's structure or ground state is in some doubt; see the notes after the results.", "structure": {"cell": {"a": 7.3, "c": 6.389}, "sites": [["Al", "4d", 0, 0.5, 0.25], ["Se", "2a", 0, 0, 0], ["Se", "8h", 0.1728, 0.3223, 0]], "relaxed_in": "r²SCAN+rVV10", "starting_structure": "a guess, made by putting other elements into a known structure and scaling its cell"}, "values": {"electron_mass_mₑ": 0.9, "electron_masses_by_direction_mₑ": {"in the ab plane": 0.88, "along c": 0.94}, "electron_density_of_states_mass_mₑ": 2.2, "effective_density_of_conduction_states_at_300_K_per_cm3": 8e+19, "conduction_bottom_at": "near k = (0.85, 0.08, 0)", "distance_to_the_next_conduction_band_eV": 0.0, "hole_mass_mₑ": 1.1, "hole_masses_by_direction_mₑ": {"in the ab plane": 0.86, "along c": 2.2}, "hole_density_of_states_mass_mₑ": 5.2, "effective_density_of_valence_states_at_300_K_per_cm3": 3e+20, "valence_top_at": "near k = (0.27, 0.13, 0.2)", "distance_to_the_next_valence_band_eV": 0.13}, "ground_state": {"method": "r²SCAN+rVV10", "program": "dft", "energy_above_hull_meV_per_atom": 51, "magnetic_order": "none"}, "notes_on_the_results": {"notes": ["The remaining notes are on the crystal's structure and ground state.", "Another structure of this formula, one built by analogy with a form of Al₂Te₅, in space group C2/m, lies 15 meV per atom below the crystal."]}, "run_times": {"this_property": ["r²SCAN+rVV10 single point with band energies, 2 runs (7 atoms, 4×4×4 k-mesh): 5 s (bands at 2 k-points) and 9 s (bands at 46 k-points) on 4 vCPUs (AMD EPYC).", "r²SCAN+rVV10 single point with band energies, 5 runs (7 atoms, 4×4×4 k-mesh): from 7 s (bands at 269 k-points) to 9 s (bands at 320 k-points) on 16 vCPUs (AMD EPYC), summing to 39 s.", "BoltzTraP2, band interpolation and Boltzmann transport (7 atoms, 5 bands, 801 irreducible k-points): 35 s on 4 vCPUs (AMD EPYC).", "Together these used 14 vCPU-minutes."]}}